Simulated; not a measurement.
{"formula": "CmI2Br", "space_group": "C2/m", "property": "effective masses", "method": {"name": "r²SCAN+rVV10 without spin–orbit coupling or phonons, as the bare bands' conductivity masses, averaged over each edge's carriers at 300 K", "program": "The DFT code and BoltzTraP2 26.3.1", "known_error": "We have no test on magnets or on bands as narrow as its electrons', whose masses depend strongly on the functional, and whose real carriers often hop as small polarons."}, "notes": ["The layers lie in the ab plane.", "A carrier's mass is the harmonic mean over directions.", "The distance to the next band is the least at one k-point, among the states within 0.1 eV of the edge.", "The moments are held in their order, which a real crystal may have lost at 300 K. Another order, even of nearly the same energy, can halve or double a heavy mass.", "Values are capped at 50 mₑ. A heavier mass is only rough, and the interpolation's noise can make it far too light.", "In reality an actinide's 5f bands are much changed by spin–orbit coupling and by correlation, which are left out, so the figures for any edge that is made of them are only a rough guide.", "Coordinates of k are in the reciprocal axes of the conventional cell.", "The remaining notes are on the crystal's structure and ground state.", "Nearly all the compounds of Cm from which the hull is built are copies of like elements' compounds, so a missing competing phase is likelier than usual.", "The gap of a halide in r²SCAN+rVV10 is typically 25 to 35% too narrow, by our tests.", "With spin–orbit coupling a gap in r²SCAN+rVV10 is usually too narrow, so it needn't be nearer the real one than the gap without.", "r²SCAN+rVV10 can choose the wrong magnetic order, or give one to a crystal that really has none."], "caution": "Some of these results are doubtful; see the notes after them.", "structure": {"cell": {"a": 7.62, "b": 12.838, "c": 7.333, "beta": 109.54}, "sites": [["Cm", "4g", 0, 0.1635, 0], ["I", "8j", 0.2487, 0.1674, 0.7446], ["Br", "4i", 0.2156, 0, 0.2363]], "relaxed_in": "r²SCAN+rVV10", "starting_structure": "a guess, made by putting other elements into another crystal's structure, with its cell estimated from like compounds, by learned potentials and a fit to DFT's volumes"}, "values": {"electron_mass_mₑ": "over 50", "electron_masses_by_direction_mₑ": {"along b": "over 50", "at 10° from a": "over 50", "at 10° from the normal to the ab plane": "over 50"}, "electron_mass_within_layers_mₑ": "over 50", "electron_density_of_states_mass_mₑ": 20, "effective_density_of_conduction_states_at_300_K_per_cm3": 2.3e+21, "conduction_bottom_at": "zone-boundary point k = (0, 1, 0.5)", "distance_to_the_next_conduction_band_of_its_spin_eV": 0.02, "hole_mass_mₑ": 1.3, "hole_masses_by_direction_mₑ": {"along [101]": 0.63, "at 3° from [10−1]": 2.8, "along b": 2.8}, "hole_mass_within_layers_mₑ": 1.7, "hole_density_of_states_mass_mₑ": 1.5, "effective_density_of_valence_states_at_300_K_per_cm3": 4.7e+19, "valence_top_at": "zone-boundary point k = (0, 1, 0)", "distance_to_the_next_valence_band_of_its_spin_eV": 0.25}, "ground_state": {"method": "r²SCAN+rVV10", "program": "dft", "energy_above_hull_meV_per_atom": 34, "magnetic_order": "antiferromagnetic"}, "notes_on_the_results": {"notes": ["Electrons, whose edge lies at the zone-boundary point k = (0, 1, 0.5): 52 mₑ along b, 70 at 10° from a and 140 at 10° from the normal to the ab plane, with a harmonic mean of 74. Within the layers the mass runs from 52 mₑ along b to 71 along a, with a harmonic mean of 60. Their density-of-states mass, with all bands and valleys, is 20.1 mₑ. At the edge's own wavevector, the next band of its spin lies 0.11 eV higher. Among the states within 0.1 eV of the edge, that vertical distance falls to about 0.02 eV.", "HSE06 puts the conduction bottom at zone-boundary point k = (0.5, 0.5, −0.5), so the electrons' masses may differ from these."]}, "run_times": {"this_property": ["r²SCAN+rVV10 single point with band energies, 5 runs (8 atoms, 5×5×5 k-mesh, spin-polarised): from 61 s (bands at 55 k-points) to 4.2 min (bands at 320 k-points) on 16 vCPUs (Intel Xeon), summing to 14 min.", "BoltzTraP2, band interpolation and Boltzmann transport (8 atoms, 22 bands, 561 irreducible k-points): 12 s on 4 vCPUs (Intel Xeon).", "Together these used 3.8 vCPU-hours."]}}